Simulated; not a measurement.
{"material": "Pnma ThSe₂(001) on C2/c ZrMo₂O₈(20-1)", "family": "junctions of semiconductors and insulators", "design": {"substrate": "ZrMo2O8", "film": "ThSe2", "fit": 1}, "method": "One abrupt interface between two stoichiometric slabs in vacuum, at 0 K, with the film strained to the substrate. Indices are on the axes of each space group's standard setting. Each crystal was relaxed beforehand in r²SCAN+rVV10 in VASP. The learned potential PET-MAD ranked its faces and endings, and with D3 chose the arrangement, and but for magnetic metals and some other magnets set the film's thinning and inner displacements and each slab's far face, which DFT holds as they are. r²SCAN+rVV10 in our DFT code (PAW, 480 eV, dipole correction) relaxed up to 6 Å on each side of the interface, and the same atoms of each slab alone, for up to three pairs of endings. The values are those of the pair with the highest work of separation less the cost of its two cuts, which is the potential's less what the bare slabs gain in DFT. Band edges are those of the unstrained bulk crystals in HSE06, plus any spin–orbit shift from r²SCAN in VASP, lined up by the atoms' potentials in each slab's middle, and followed to the interface along any field there.", "check_against_measurements": {"summary": "The valence offsets were compared with published measurements on 103 pairs, whatever face was measured, and the conduction offsets on 40, many of them derived from measured gaps. They were 0.91 and 0.93 eV off (root mean square). Half of the valence offsets were within 0.38 eV, but 19 missed by over 1 eV, and the worst by 3.9 eV. Sorted afterwards, those with a face that is said to be made neutral by a partly filled plane, or with a warning of a field, did no better than predicting no change, and those with a gap of over 6 eV were about 1.2 eV off. The work and the dipole are unchecked. About a fifth of the library was added after this comparison: most of its magnets, ordered alloys and semimetals, every crystal of over 24 atoms, and those with Pr, Nd or a noble gas.", "properties": {"valence offset": {"bar": "missed, with a mean error in a change of 0.92 eV, against a bar of 0.35 and 1.76 for predicting no change", "least_change_taken_as_resolved": "0.95 eV"}, "conduction offset": {"bar": "missed, with a mean error in a change of 0.70 eV, against a bar of 0.35 and 1.42 for predicting no change", "least_change_taken_as_resolved": "0.95 eV"}}}, "warnings": ["Nothing tests how far the two crystals would react in time, or whether this interface could be grown. Other faces, endings or oxygen contents can give very different values."], "caution": "Some of these results are doubtful; see the notes after them.", "substrate": {"formula": "ZrMo2O8", "space_group": "C2/c", "lattice_lengths_A": [11.479, 7.852, 7.46], "face": "(20-1)", "cells_in_the_ending": 1, "outer_planes_before_relaxing": "O, O₃ at 0.6 Å, Mo at 0.9 Å, Zr at 1.4 Å (the cut goes through a plane of O₂, and leaves it partly filled, with O)", "on_the_relaxed_bare_face": "each element's outermost atom lies at a depth of 0.0 Å for O, 1.5 Å for Mo and 1.9 Å for Zr", "hse06_gap_eV": 4.33, "r2scan_rvv10_gap_without_spin_orbit_coupling_eV": 3.3, "spin_orbit_coupling_included": true, "bare_ionisation_energy_eV": 9.4, "bare_electron_affinity_eV": 5.07}, "film": {"formula": "ThSe2", "space_group": "Pnma", "lattice_lengths_A": [7.611, 4.432, 9.085], "face": "(001)", "cells_in_the_ending": 1, "outer_planes_before_relaxing": "Se, Th at 0.4 Å, Se at 0.9 Å, Se at 2.1 Å", "on_the_relaxed_bare_face": "each element's outermost atom lies at a depth of 0.0 Å for Se and 1.0 Å for Th", "note": "The lattice lengths are the unstrained crystal's, and the bare levels the strained film's.", "hse06_gap_eV": 1.05, "r2scan_rvv10_gap_without_spin_orbit_coupling_eV": 0.93, "spin_orbit_coupling_included": true, "bare_ionisation_energy_eV": 4.98, "bare_electron_affinity_eV": 3.93}, "fit": "3 cells of ThSe₂(001) on 2 of ZrMo₂O₈(20-1), with [100] along [1-12], in 102.8 Å² and 244 atoms; the film is strained by +2.5% and −0.9% in the plane and −0.5% along its normal", "values": {"valence_offset_eV": 3.85, "conduction_offset_eV": 0.57, "work_of_separation_J_per_m2": 0.99, "shortest_distance_across_A": 2.22, "interface_dipole_eV": -0.57, "alignment": "staggered (type II), with the lower conduction edge in ZrMo₂O₈ and the higher valence edge in ThSe₂"}, "standard_errors": {}, "definitions": {"valence_offset_eV": "The film's valence edge less the substrate's.", "conduction_offset_eV": "The film's conduction edge less the substrate's.", "work_of_separation_J_per_m2": "The energy to part the interface into two relaxed slabs, with the film still strained.", "shortest_distance_across_A": "The shortest distance between an atom of the substrate and one of the film.", "interface_dipole_eV": "How far joining raises the film's levels against the substrate's, from where a common vacuum level puts them."}, "search": ["the learned potential PET-MAD, with D3's dispersion, relaxed 32 placings, and has a work of separation of 1.41 J/m² for this one", "ZrMo₂O₈ ends, before relaxing and in one cell of its face, in O, O₃ at 0.6 Å, Mo at 0.9 Å, Zr at 1.4 Å (the cut goes through a plane of O₂, and leaves it partly filled, with O)", "ThSe₂ ends, before relaxing and in one cell of its face, in Se, Th at 0.4 Å, Se at 0.9 Å, Se at 2.1 Å"], "other_endings": [], "bonding": "shortest distance across 2.22 Å (Th–O, the film's atom first); contacts within 1.17 times their covalent radii and 0.7 Å of both atoms' shortest: Th–O 3.9 per nm² at 2.22–2.66 Å, Se–Mo 1.0 per nm² at 2.49 Å, Se–Zr 1.0 per nm² at 2.78 Å", "structure": {"cell_A": [[7.635, 0.0, 0.0], [0.44, 13.469, 0.0], [0.0, 0.0, 56.0]], "symbols": "O O O O Mo Zr Mo O O O O O O O O Mo Zr Mo O O O O O O O O Mo Zr Mo O O O O O O O O Mo Zr Mo O O O O O O O O Mo Zr Mo O O O O O O O O Mo Zr Mo O O O O O O O O Mo Zr Mo O O O O O O O O Mo Zr Mo O O O O O O O O Mo Zr Mo O O O O O O O O Mo Zr Mo O O O O O O O O Mo Zr Mo O O O O O O O O Mo Zr Mo O O O O O O O O Mo Zr Mo O O O O O O O O Mo Zr Mo O O O O Se Th Se Se Th Se Se Th Se Se Th Se Se Th Se Se Th Se Se Th Se Se Th Se Se Th Se Se Th Se Se Th Se Se Th Se Se Th Se Se Th Se Se Th Se Se Th Se Se Th Se Se Th Se Se Th Se Se Th Se Se Th Se Se Th Se Se Th Se Se Th Se Se Th Se Se Th Se Se Th Se Se Th Se Se Th Se Se Th Se", "substrate_atoms": 154, "positions_from_the_learned_potential_A": [[0.93, 1.63, 6.84], [6.56, 0.33, 8.13], [0.95, 5.08, 7.65], [3.98, 4.65, 7.39], [2.72, 5.35, 8.31], [6.89, 5.11, 8.74], [0.84, 1.68, 8.52], [6.98, 3.04, 8.85], [2.0, 13.42, 9.09], [2.07, 2.8, 8.94], [3.27, 5.14, 10.03], [0.58, 5.87, 10.05], [4.7, 1.84, 10.46], [5.87, 4.48, 10.52], [7.57, 1.36, 10.52], [6.16, 2.63, 10.77], [4.54, 6.2, 11.25], [0.74, 6.07, 11.84], [2.47, 0.01, 11.93], [2.49, 6.57, 12.13], [0.6, 4.53, 12.47], [6.29, 2.56, 12.54], [4.37, 4.68, 12.71], [2.45, 2.8, 13.22], [0.55, 0.72, 13.26], [4.18, 0.55, 13.41], [2.32, 1.18, 13.64], [6.15, 1.08, 14.06], [4.45, 4.48, 14.47], [3.01, 5.83, 14.71], [4.87, 2.71, 14.86], [5.81, 5.37, 14.9], [2.54, 1.2, 15.41], [7.45, 1.96, 15.47], [0.58, 4.54, 15.98], [5.12, 0.46, 16.02], [3.37, 4.07, 16.17], [1.94, 5.43, 16.41], [3.84, 2.09, 16.82], [7.67, 1.99, 17.24], [5.8, 2.62, 17.47], [1.8, 2.45, 17.62], [7.53, 0.37, 17.66], [2.02, 5.22, 18.17], [3.67, 0.53, 18.24], [5.79, 5.38, 18.74], [3.89, 3.29, 18.79], [7.52, 3.13, 18.94], [5.66, 3.75, 19.17], [1.85, 3.65, 19.59], [3.75, 0.32, 20.0], [2.32, 1.67, 20.23], [0.58, 5.28, 20.39], [5.12, 1.21, 20.43], [5.95, 3.76, 20.94], [3.23, 4.61, 20.95], [7.53, 0.51, 21.58], [0.94, 3.1, 21.56], [6.77, 6.69, 21.77], [1.31, 1.32, 21.97], [7.26, 4.69, 22.26], [3.44, 4.48, 22.69], [1.65, 5.2, 22.98], [5.22, 4.94, 23.06], [3.34, 2.82, 23.0], [1.45, 1.08, 23.77], [6.9, 2.93, 23.55], [4.64, 0.97, 25.78], [7.37, 5.84, 24.4], [3.41, 5.41, 24.57], [1.55, 5.9, 24.92], [5.39, 5.96, 24.98], [7.32, 2.94, 25.25], [6.01, 3.96, 25.95], [7.63, 1.28, 25.84], [1.2, 3.83, 25.25], [1.82, 5.94, 26.64], [4.97, 8.37, 6.84], [2.96, 7.06, 8.13], [4.99, 11.81, 7.65], [0.38, 11.38, 7.39], [6.76, 12.09, 8.31], [3.3, 11.84, 8.74], [4.87, 8.42, 8.52], [3.39, 9.78, 8.85], [5.59, 6.69, 9.09], [6.11, 9.53, 8.94], [7.31, 11.88, 10.03], [4.62, 12.6, 10.05], [1.11, 8.57, 10.46], [2.28, 11.22, 10.52], [3.98, 8.1, 10.52], [2.56, 9.37, 10.77], [0.94, 12.93, 11.25], [4.78, 12.8, 11.84], [6.51, 6.74, 11.93], [6.53, 13.31, 12.13], [4.64, 11.26, 12.47], [2.69, 9.29, 12.54], [0.77, 11.42, 12.71], [6.49, 9.54, 13.22], [4.59, 7.45, 13.26], [0.59, 7.29, 13.41], [6.35, 7.91, 13.64], [2.55, 7.81, 14.06], [0.85, 11.21, 14.47], [7.05, 12.57, 14.71], [1.27, 9.44, 14.86], [2.22, 12.1, 14.9], [6.57, 7.94, 15.41], [3.85, 8.7, 15.47], [4.61, 11.27, 15.98], [1.52, 7.2, 16.02], [7.41, 10.81, 16.17], [5.98, 12.16, 16.41], [7.88, 8.83, 16.82], [4.07, 8.73, 17.24], [2.2, 9.35, 17.47], [5.84, 9.19, 17.62], [3.93, 7.1, 17.66], [6.06, 11.95, 18.17], [7.71, 7.26, 18.24], [2.2, 12.11, 18.74], [7.93, 10.03, 18.79], [3.93, 9.86, 18.94], [2.06, 10.49, 19.17], [5.89, 10.39, 19.59], [7.78, 7.05, 20.0], [6.35, 8.41, 20.23], [4.61, 12.02, 20.39], [1.52, 7.94, 20.43], [2.26, 10.53, 20.96], [7.14, 11.34, 21.1], [3.97, 7.18, 21.51], [4.91, 9.81, 21.66], [3.13, 13.4, 21.75], [5.32, 8.02, 22.01], [3.53, 11.43, 22.31], [7.27, 11.39, 22.85], [5.43, 12.01, 23.2], [1.38, 11.92, 23.18], [7.25, 9.77, 23.32], [5.32, 7.7, 23.8], [3.07, 9.82, 23.6], [1.78, 7.76, 24.76], [3.51, 12.48, 24.54], [7.12, 12.59, 24.68], [5.24, 12.81, 25.14], [1.47, 13.01, 25.08], [2.51, 9.42, 25.23], [1.44, 10.76, 25.58], [4.76, 6.67, 26.67], [4.03, 9.65, 26.12], [5.28, 11.91, 26.63], [1.72, 5.89, 49.16], [7.74, 3.67, 48.2], [4.66, 3.67, 48.28], [6.81, 5.94, 46.67], [3.93, 5.88, 46.47], [1.79, 3.67, 45.88], [5.54, 3.72, 44.35], [7.73, 5.95, 43.94], [3.07, 5.93, 43.5], [0.86, 3.69, 42.23], [3.83, 3.68, 41.79], [6.04, 5.93, 41.38], [2.22, 5.92, 39.83], [7.65, 3.67, 39.42], [4.68, 3.69, 38.98], [6.89, 5.93, 37.71], [3.92, 5.95, 37.27], [1.71, 3.71, 36.86], [5.53, 3.7, 35.31], [7.73, 5.95, 34.91], [3.07, 5.93, 34.47], [0.86, 3.69, 33.19], [3.83, 3.68, 32.75], [6.02, 5.92, 32.42], [2.25, 5.98, 30.99], [7.74, 3.74, 30.31], [4.81, 3.75, 29.93], [7.15, 5.95, 28.65], [3.58, 5.96, 28.31], [2.05, 3.4, 28.05], [1.86, 10.38, 49.16], [7.88, 8.16, 48.2], [4.81, 8.16, 48.28], [6.96, 10.43, 46.67], [4.07, 10.37, 46.47], [1.94, 8.16, 45.88], [5.69, 8.21, 44.35], [7.88, 10.44, 43.94], [3.22, 10.42, 43.5], [1.01, 8.18, 42.23], [3.98, 8.17, 41.79], [6.18, 10.42, 41.38], [2.37, 10.41, 39.83], [7.8, 8.16, 39.42], [4.82, 8.18, 38.98], [7.04, 10.42, 37.71], [4.07, 10.44, 37.27], [1.86, 8.19, 36.86], [5.68, 8.19, 35.31], [7.88, 10.44, 34.91], [3.22, 10.42, 34.47], [1.01, 8.18, 33.19], [3.98, 8.17, 32.75], [6.18, 10.39, 32.38], [2.49, 10.51, 30.87], [7.81, 8.19, 30.3], [4.91, 8.11, 29.94], [7.21, 10.46, 28.56], [4.26, 10.44, 28.32], [2.06, 8.48, 27.98], [1.57, 1.4, 49.16], [8.03, 12.65, 48.2], [4.95, 12.65, 48.28], [6.66, 1.45, 46.67], [3.78, 1.39, 46.47], [2.08, 12.65, 45.88], [5.83, 12.7, 44.35], [7.59, 1.46, 43.94], [2.93, 1.44, 43.5], [1.15, 12.67, 42.23], [4.12, 12.66, 41.79], [5.89, 1.44, 41.38], [2.07, 1.43, 39.83], [7.94, 12.65, 39.42], [4.97, 12.67, 38.98], [6.74, 1.44, 37.71], [3.77, 1.46, 37.27], [2.01, 12.68, 36.86], [5.82, 12.68, 35.31], [7.59, 1.46, 34.91], [2.93, 1.44, 34.47], [1.15, 12.67, 33.19], [4.12, 12.66, 32.75], [5.89, 1.44, 32.41], [2.23, 1.36, 30.88], [8.04, 12.68, 30.29], [5.13, 12.68, 30.0], [6.89, 1.46, 28.67], [4.0, 1.42, 28.28], [2.35, 12.83, 27.7]], "relaxed_positions_A": [[0.93, 1.63, 6.84], [6.56, 0.33, 8.13], [0.95, 5.08, 7.65], [3.98, 4.65, 7.39], [2.72, 5.35, 8.31], [6.89, 5.11, 8.74], [0.84, 1.68, 8.52], [6.98, 3.04, 8.85], [2.0, 13.42, 9.09], [2.07, 2.8, 8.94], [3.27, 5.14, 10.03], [0.58, 5.87, 10.05], [4.7, 1.84, 10.46], [5.87, 4.48, 10.52], [7.57, 1.36, 10.52], [6.16, 2.63, 10.77], [4.54, 6.2, 11.25], [0.74, 6.07, 11.84], [2.47, 0.01, 11.93], [2.49, 6.57, 12.13], [0.6, 4.53, 12.47], [6.29, 2.56, 12.54], [4.37, 4.68, 12.71], [2.45, 2.8, 13.22], [0.55, 0.72, 13.26], [4.18, 0.55, 13.41], [2.32, 1.18, 13.64], [6.15, 1.08, 14.06], [4.45, 4.48, 14.47], [3.01, 5.83, 14.71], [4.87, 2.71, 14.86], [5.81, 5.37, 14.9], [2.54, 1.2, 15.41], [7.45, 1.96, 15.47], [0.58, 4.54, 15.98], [5.12, 0.46, 16.02], [3.37, 4.07, 16.17], [1.94, 5.43, 16.41], [3.84, 2.09, 16.82], [7.67, 1.99, 17.24], [5.8, 2.62, 17.47], [1.8, 2.45, 17.62], [7.53, 0.37, 17.66], [2.02, 5.22, 18.17], [3.67, 0.53, 18.24], [5.79, 5.38, 18.74], [3.89, 3.29, 18.79], [7.52, 3.13, 18.94], [5.66, 3.75, 19.17], [1.85, 3.65, 19.59], [3.75, 0.32, 20.0], [2.32, 1.67, 20.23], [0.58, 5.28, 20.39], [5.12, 1.21, 20.43], [5.93, 3.76, 20.92], [3.22, 4.62, 20.9], [7.53, 0.47, 21.54], [0.91, 3.09, 21.53], [6.77, 6.67, 21.75], [1.29, 1.3, 21.95], [7.26, 4.67, 22.28], [3.45, 4.51, 22.65], [1.63, 5.23, 22.9], [5.23, 4.91, 23.07], [3.31, 2.85, 22.95], [1.43, 1.09, 23.72], [6.89, 2.92, 23.5], [4.89, 1.16, 25.01], [7.36, 5.88, 24.36], [3.37, 5.45, 24.49], [1.53, 6.08, 24.77], [5.35, 5.87, 25.09], [7.34, 2.93, 25.21], [6.03, 3.98, 25.9], [7.65, 1.26, 25.8], [1.18, 3.83, 25.15], [1.72, 6.02, 26.49], [4.97, 8.37, 6.84], [2.96, 7.06, 8.13], [4.99, 11.81, 7.65], [0.38, 11.38, 7.39], [6.76, 12.09, 8.31], [3.3, 11.84, 8.74], [4.87, 8.42, 8.52], [3.39, 9.78, 8.85], [5.59, 6.69, 9.09], [6.11, 9.53, 8.94], [7.31, 11.88, 10.03], [4.62, 12.6, 10.05], [1.11, 8.57, 10.46], [2.28, 11.22, 10.52], [3.98, 8.1, 10.52], [2.56, 9.37, 10.77], [0.94, 12.93, 11.25], [4.78, 12.8, 11.84], [6.51, 6.74, 11.93], [6.53, 13.31, 12.13], [4.64, 11.26, 12.47], [2.69, 9.29, 12.54], [0.77, 11.42, 12.71], [6.49, 9.54, 13.22], [4.59, 7.45, 13.26], [0.59, 7.29, 13.41], [6.35, 7.91, 13.64], [2.55, 7.81, 14.06], [0.85, 11.21, 14.47], [7.05, 12.57, 14.71], [1.27, 9.44, 14.86], [2.22, 12.1, 14.9], [6.57, 7.94, 15.41], [3.85, 8.7, 15.47], [4.61, 11.27, 15.98], [1.52, 7.2, 16.02], [7.41, 10.81, 16.17], [5.98, 12.16, 16.41], [7.88, 8.83, 16.82], [4.07, 8.73, 17.24], [2.2, 9.35, 17.47], [5.84, 9.19, 17.62], [3.93, 7.1, 17.66], [6.06, 11.95, 18.17], [7.71, 7.26, 18.24], [2.2, 12.11, 18.74], [7.93, 10.03, 18.79], [3.93, 9.86, 18.94], [2.06, 10.49, 19.17], [5.89, 10.39, 19.59], [7.78, 7.05, 20.0], [6.35, 8.41, 20.23], [4.61, 12.02, 20.39], [1.52, 7.94, 20.43], [2.26, 10.53, 20.93], [7.13, 11.31, 21.07], [3.98, 7.13, 21.58], [4.89, 9.76, 21.64], [3.12, 13.38, 21.71], [5.32, 8.01, 22.06], [3.52, 11.38, 22.41], [7.3, 11.34, 22.83], [5.45, 11.95, 23.14], [1.4, 11.88, 23.13], [7.26, 9.7, 23.25], [5.33, 7.68, 23.83], [3.12, 9.81, 23.64], [1.82, 7.84, 24.63], [3.5, 12.55, 24.5], [7.17, 12.48, 24.63], [5.28, 12.93, 25.0], [1.5, 13.01, 25.1], [2.61, 9.55, 25.39], [1.48, 10.87, 25.56], [4.61, 6.47, 26.74], [4.19, 10.09, 26.04], [5.23, 12.51, 26.7], [1.77, 5.99, 49.18], [7.79, 3.77, 48.22], [4.71, 3.77, 48.31], [6.86, 6.04, 46.7], [3.98, 5.98, 46.5], [1.84, 3.77, 45.9], [5.59, 3.82, 44.37], [7.78, 6.05, 43.97], [3.12, 6.03, 43.53], [0.91, 3.79, 42.26], [3.88, 3.78, 41.81], [6.08, 6.03, 41.41], [2.27, 6.02, 39.86], [7.7, 3.77, 39.45], [4.73, 3.79, 39.01], [6.94, 6.03, 37.74], [3.97, 6.05, 37.29], [1.76, 3.8, 36.89], [5.58, 3.8, 35.34], [7.78, 6.05, 34.94], [3.12, 6.03, 34.49], [0.91, 3.79, 33.22], [3.88, 3.78, 32.78], [6.1, 6.07, 32.39], [2.23, 6.05, 31.12], [7.72, 3.79, 30.37], [4.84, 4.02, 29.9], [7.52, 6.1, 28.66], [3.18, 6.0, 28.37], [1.96, 3.38, 27.98], [1.91, 10.47, 49.18], [7.93, 8.26, 48.22], [4.86, 8.26, 48.31], [7.01, 10.53, 46.7], [4.12, 10.47, 46.5], [1.98, 8.26, 45.9], [5.74, 8.31, 44.37], [7.93, 10.54, 43.97], [3.27, 10.52, 43.53], [1.05, 8.28, 42.26], [4.03, 8.27, 41.81], [6.23, 10.52, 41.41], [2.41, 10.51, 39.86], [7.85, 8.26, 39.45], [4.87, 8.28, 39.01], [7.09, 10.52, 37.74], [4.12, 10.54, 37.29], [1.91, 8.29, 36.89], [5.73, 8.29, 35.34], [7.93, 10.54, 34.94], [3.27, 10.52, 34.49], [1.05, 8.28, 33.22], [4.03, 8.27, 32.78], [6.22, 10.43, 32.38], [2.47, 10.52, 30.78], [7.68, 8.29, 30.49], [4.85, 8.11, 29.84], [7.23, 10.52, 28.56], [4.33, 10.58, 28.29], [2.03, 8.68, 27.65], [1.62, 1.5, 49.18], [8.08, 12.75, 48.22], [5.0, 12.75, 48.31], [6.71, 1.55, 46.7], [3.83, 1.49, 46.5], [2.13, 12.75, 45.9], [5.88, 12.8, 44.37], [7.64, 1.56, 43.97], [2.97, 1.54, 43.53], [1.2, 12.77, 42.26], [4.17, 12.76, 41.81], [5.94, 1.54, 41.41], [2.12, 1.53, 39.86], [7.99, 12.75, 39.45], [5.02, 12.77, 39.01], [6.79, 1.54, 37.74], [3.82, 1.56, 37.29], [2.05, 12.78, 36.89], [5.87, 12.78, 35.34], [7.64, 1.56, 34.94], [2.97, 1.54, 34.49], [1.2, 12.77, 33.22], [4.17, 12.76, 32.78], [5.93, 1.57, 32.37], [2.24, 1.47, 30.97], [8.08, 12.74, 30.32], [5.17, 12.68, 30.08], [6.85, 1.52, 28.69], [3.97, 1.54, 28.63], [2.38, 12.91, 27.74]], "largest_force_eV_per_A": 0.033}, "notes_on_the_results": {"warnings": ["ZrMo₂O₈'s bare levels, and so the dipole, are those of its partly filled plane, and may be far from a real surface's. So may the line-up, where the crystals hardly bond.", "The joined cell has rearranged, moving an atom of O in ZrMo₂O₈ by 1.8 Å, and another search could end elsewhere.", "The crystals have begun to react or mix, and the values include that. These atoms have lost at least half of their shortest bonds to their own crystal, and are bonded to the other: 1 O of ZrMo₂O₈ (from Mo to Th).", "Alone, the slab of ZrMo₂O₈ has rearranged, moving an atom of O by 1.5 Å. Its bare levels are that slab's, and the work is measured against it."]}, "run_times": ["structure search with the learned potential PET-MAD and D3 (244 atoms): 1,045 s on 16 vCPUs (Intel Xeon).", "r²SCAN+rVV10 potentials and edges of a bulk crystal in our DFT code, 2 runs (12 to 22 atoms): 7 to 9 s each on 16 vCPUs (AMD EPYC).", "HSE06 band edges of a bulk crystal in our DFT code (22 atoms): 20 s on 60 vCPUs (AMD EPYC).", "HSE06 band edges of a bulk crystal in our DFT code (12 atoms): 12 s on 16 vCPUs (AMD EPYC).", "r²SCAN+rVV10 relaxation of a slab in our DFT code, 3 runs (90 to 244 atoms): 135 to 4,218 s each on 16 vCPUs (Intel Xeon).", "r²SCAN+rVV10 single point of a slab in our DFT code (244 atoms): 278 s on 60 vCPUs (Intel Xeon).", "r²SCAN+rVV10 single point of a slab in our DFT code, 2 runs (90 to 154 atoms): 171 to 228 s each on 16 vCPUs (Intel Xeon)."]}